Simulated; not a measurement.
{"series": "Ordered monolayers: R–SO₃H → RSO₃* + H*; bare GaN(10-10); 3.04 molecules per nm²", "what_changes": "the tail", "about": "These values are gathered from the members' own records, and the series may have further members that aren't given here. A pair of members is compared in the methods that have both. The methods disagree on it if two put it in opposite orders, each by more than any stated margin, and it's otherwise too close to tell if one is within that margin. Signs are counted likewise. A percentage is null where the mean size is within the margin. Agreement between methods doesn't show that they're right.", "quantities": [{"quantity": "the energy of the equation, per molecule, in eV", "methods_and_checks": ["Plane-wave PAW DFT in VASP 6.6.1, at 0 K with no vibrations. rev-vdW-DF2 relaxed the structures, and r²SCAN+rVV10, optB88-vdW and BEEF-vdW are single points on those. These calculations missed our marks against measured monolayers, as their changes of work function are off by 69 to 87%, mostly too negative, and their energies are unchecked. A second, harder search of 55 random layers found a packing over 0.1 eV lower for 3 of them, by up to 0.3 eV (16%). It moved their changes of work function, which depend strongly on the packing, by about 0.14 eV (12%) on average, and by up to 1.6 eV."], "members": [{"member": "R = butyl", "rev-vdW-DF2": -4.1, "r²SCAN+rVV10": -4.47, "optB88-vdW": -4.39, "BEEF-vdW": -3.79}, {"member": "R = phenyl", "rev-vdW-DF2": -3.98, "r²SCAN+rVV10": -4.38, "optB88-vdW": -4.27, "BEEF-vdW": -3.67}, {"member": "R = octyl", "rev-vdW-DF2": -4.37, "r²SCAN+rVV10": -4.71, "optB88-vdW": -4.79, "BEEF-vdW": -4.09}, {"member": "R = 1H,1H,2H,2H-perfluorodecyl", "rev-vdW-DF2": -4.48, "r²SCAN+rVV10": -4.96, "optB88-vdW": -5.12, "BEEF-vdW": -4.49}, {"member": "R = dodecyl", "rev-vdW-DF2": -4.7, "r²SCAN+rVV10": -5.02, "optB88-vdW": -5.24, "BEEF-vdW": -4.37}, {"member": "R = octadecyl", "rev-vdW-DF2": -5.16, "r²SCAN+rVV10": -5.45, "optB88-vdW": -5.9, "BEEF-vdW": -4.81}], "agreement": {"margin": 0.1, "all methods": {"on_each_member's_sign": {"agree": 6, "disagree": 0}, "on_each_pair's_order": {"agree": 13, "disagree": 1, "too_close_to_tell": 1}}, "r²SCAN+rVV10 against rev-vdW-DF2": {"on_each_member's_sign": {"agree": 6, "disagree": 0}, "on_each_pair's_order": {"agree": 13, "disagree": 0, "too_close_to_tell": 2}, "mean_difference": -0.367, "mean_absolute_difference_as_percent_of_the_mean_size": 8.2, "mean_absolute_difference_in_changes_between_members_as_percent_of_their_mean_size": 15.6}, "optB88-vdW against rev-vdW-DF2": {"on_each_member's_sign": {"agree": 6, "disagree": 0}, "on_each_pair's_order": {"agree": 15, "disagree": 0}, "mean_difference": -0.487, "mean_absolute_difference_as_percent_of_the_mean_size": 10.9, "mean_absolute_difference_in_changes_between_members_as_percent_of_their_mean_size": 43.8}, "BEEF-vdW against rev-vdW-DF2": {"on_each_member's_sign": {"agree": 6, "disagree": 0}, "on_each_pair's_order": {"agree": 14, "disagree": 1}, "mean_difference": 0.262, "mean_absolute_difference_as_percent_of_the_mean_size": 5.9, "mean_absolute_difference_in_changes_between_members_as_percent_of_their_mean_size": 25.0}}}, {"quantity": "the change of work function, in eV", "methods_and_checks": ["Plane-wave PAW DFT in VASP 6.6.1, at 0 K with no vibrations. rev-vdW-DF2 relaxed the structures, and r²SCAN+rVV10, optB88-vdW and BEEF-vdW are single points on those. These calculations missed our marks against measured monolayers, as their changes of work function are off by 69 to 87%, mostly too negative, and their energies are unchecked. A second, harder search of 55 random layers found a packing over 0.1 eV lower for 3 of them, by up to 0.3 eV (16%). It moved their changes of work function, which depend strongly on the packing, by about 0.14 eV (12%) on average, and by up to 1.6 eV."], "members": [{"member": "R = butyl", "rev-vdW-DF2": -0.23, "r²SCAN+rVV10": -0.17, "optB88-vdW": -0.22, "BEEF-vdW": -0.13}, {"member": "R = phenyl", "rev-vdW-DF2": -1.23, "r²SCAN+rVV10": -1.19, "optB88-vdW": -1.23, "BEEF-vdW": -1.12}, {"member": "R = octyl", "rev-vdW-DF2": -0.43, "r²SCAN+rVV10": -0.37, "optB88-vdW": -0.42, "BEEF-vdW": -0.32}, {"member": "R = 1H,1H,2H,2H-perfluorodecyl", "rev-vdW-DF2": 0.36, "r²SCAN+rVV10": 0.43, "optB88-vdW": 0.37, "BEEF-vdW": 0.47}, {"member": "R = dodecyl", "rev-vdW-DF2": -0.39, "r²SCAN+rVV10": -0.33, "optB88-vdW": -0.39, "BEEF-vdW": -0.29}, {"member": "R = octadecyl", "rev-vdW-DF2": -0.44, "r²SCAN+rVV10": -0.38, "optB88-vdW": -0.43, "BEEF-vdW": -0.34}], "agreement": {"margin": 0.3, "all methods": {"on_each_member's_sign": {"agree": 4, "disagree": 0, "too_close_to_tell": 2}, "on_each_pair's_order": {"agree": 9, "disagree": 0, "too_close_to_tell": 6}}, "r²SCAN+rVV10 against rev-vdW-DF2": {"on_each_member's_sign": {"agree": 5, "disagree": 0, "too_close_to_tell": 1}, "on_each_pair's_order": {"agree": 9, "disagree": 0, "too_close_to_tell": 6}, "mean_difference": 0.0583, "mean_absolute_difference_as_percent_of_the_mean_size": 11.4, "mean_absolute_difference_in_changes_between_members_as_percent_of_their_mean_size": 1.7}, "optB88-vdW against rev-vdW-DF2": {"on_each_member's_sign": {"agree": 5, "disagree": 0, "too_close_to_tell": 1}, "on_each_pair's_order": {"agree": 9, "disagree": 0, "too_close_to_tell": 6}, "mean_difference": 0.00667, "mean_absolute_difference_as_percent_of_the_mean_size": 1.3, "mean_absolute_difference_in_changes_between_members_as_percent_of_their_mean_size": 0.9}, "BEEF-vdW against rev-vdW-DF2": {"on_each_member's_sign": {"agree": 4, "disagree": 0, "too_close_to_tell": 2}, "on_each_pair's_order": {"agree": 9, "disagree": 0, "too_close_to_tell": 6}, "mean_difference": 0.105, "mean_absolute_difference_as_percent_of_the_mean_size": 20.5, "mean_absolute_difference_in_changes_between_members_as_percent_of_their_mean_size": 1.0}}}]}